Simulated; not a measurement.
{"material": "Pm-3m YZn(100) on I4₁/a SrMoO₄(001)", "family": "metals on semiconductors and insulators", "design": {"substrate": "SrMoO4", "film": "YZn", "fit": 1}, "method": "One abrupt interface between two stoichiometric slabs in vacuum, at 0 K, with the film strained to the substrate. Indices are on the axes of each space group's standard setting. Each crystal was relaxed beforehand in r²SCAN+rVV10 in VASP. The learned potential PET-MAD ranked its faces and endings, and with D3 chose the arrangement, and but for magnetic metals and some other magnets set the film's thinning and inner displacements and each slab's far face, which DFT holds as they are. r²SCAN+rVV10 in our DFT code (PAW, 480 eV, dipole correction) relaxed up to 6 Å on each side of the interface, and the same atoms of each slab alone, for up to three pairs of endings. The values are those of the pair with the highest work of separation less the cost of its two cuts, which is the potential's less what the bare slabs gain in DFT. Band edges are those of the unstrained bulk crystals in HSE06, plus any spin–orbit shift from r²SCAN in VASP, lined up by the atoms' potentials in each slab's middle, and followed to the interface along any field there.", "check_against_measurements": {"summary": "The barriers were compared with published measurements on 249 pairs, whatever face was measured and with a pair's two barriers related by its measured gap, and were 0.45 eV off for electrons and 0.53 for holes (root mean square), with the largest misses on wide gaps. Their differences between two substrates under one metal beat predicting none, though for electrons only narrowly without the gaps of over 5 eV, but those between two metals on one substrate didn't: they were 0.44 eV off against 0.38, though 70% of those measured at 0.2 eV or more had the right sign. The works were compared with those of 62 pairs, mostly from liquid drops on ceramics or glass and then raised by 28% (the median by which the solid metals' calculated surface energies exceed their liquids' measured surface tensions), and were 0.76 J/m² too high on average, most of all on nitrides, SiC and diamond, and their differences were worse than predicting none (1.04 against 0.54 J/m²). The dipole is unchecked. Where two metals' barriers were calculated to differ by 0.65 eV or more, the measured difference was typically a third of that, so a ranking of metals is the calculation's, and may not hold in real contacts. The 25 electron barriers that were calculated at 0.6 eV or less, with 1.5 eV or more for holes, were 0.5 eV too low on average. About a fifth of the library was added after this comparison: most of its magnets, ordered alloys and semimetals, every crystal of over 24 atoms, and those with Pr, Nd or a noble gas. Eleven electron barriers with those metals, seven of them Cr's, were then 0.77 eV off, or 0.43 without Cr on BN, which was 2.2 eV too low. Three more were stopped unfinished.", "properties": {"electron barrier": {"bar": "missed, with an error in a change of substrate of 0.63 eV, against a bar of 0.40 and 1.31 for predicting no change", "least_change_taken_as_resolved": "0.65 eV"}, "hole barrier": {"bar": "missed, with an error in a change of substrate of 0.80 eV, against a bar of 0.40 and 1.71 for predicting no change", "least_change_taken_as_resolved": "0.8 eV"}}, "failed": {"a barrier's change between two metals on one substrate": "an error of 0.44 eV, against a bar of 0.40 and 0.38 for predicting no change", "work of separation": "an error in a change of 1.04 J/m², against a bar of 0.45 and 0.54 for predicting no change"}}, "known_limit": "Against measurements of liquid metals on crystals with a gap, this method's works of separation did worse than predicting no change. They are those of ideal, clean faces, and can be many times the measured ones, above all on diamond, SiC and nitrides. Our DFT code often warns that a k-mesh, which is shifted off Γ, lacks the crystal's symmetry. For 107 bulk crystals with that warning, the HSE06 gaps were within 0.1 eV of VASP's. Its effect on the slabs is untested.", "warnings": ["Nothing tests how far the two crystals would react in time, or whether this interface could be grown. Other faces, endings or oxygen contents can give very different values."], "substrate": {"formula": "SrMoO4", "space_group": "I4_1/a", "lattice_lengths_A": [5.392, 5.392, 11.893], "face": "(001)", "cells_in_the_ending": 1, "outer_planes_before_relaxing": "O₂, SrMo at 1.0 Å, O₂ at 2.0 Å, O₂ at 3.0 Å", "on_the_relaxed_bare_face": "each element's outermost atom lies at a depth of 0.0 Å for O, 1.0 Å for Sr and 1.0 Å for Mo", "hse06_gap_eV": 5.18, "r2scan_rvv10_gap_without_spin_orbit_coupling_eV": 4.1, "spin_orbit_coupling_included": true, "bare_ionisation_energy_eV": 8.21, "bare_electron_affinity_eV": 3.02}, "film": {"formula": "YZn", "space_group": "Pm-3m", "lattice_lengths_A": [3.553, 3.553, 3.553], "face": "(100)", "cells_in_the_ending": 1, "outer_planes_before_relaxing": "Y, Zn at 1.8 Å", "on_the_relaxed_bare_face": "each element's outermost atom lies at a depth of 0.0 Å for Y and 1.7 Å for Zn", "note": "The lattice lengths are the unstrained crystal's, and the bare levels the strained film's.", "bare_work_function_eV": 3.32}, "fit": "5 cells of YZn(100) on 2 of SrMoO₄(001), with [02-1] along [110], in 58.1 Å² and 124 atoms; the film is strained by −4.0% and −4.0% in the plane and +4.3% along its normal", "values": {"electron_barrier_eV": 0.45, "hole_barrier_eV": 4.73, "work_of_separation_J_per_m2": 1.83, "shortest_distance_across_A": 2.17, "interface_dipole_eV": -0.16}, "standard_errors": {}, "definitions": {"electron_barrier_eV": "The substrate's conduction edge less the Fermi level.", "hole_barrier_eV": "The Fermi level less the substrate's valence edge.", "work_of_separation_J_per_m2": "The energy to part the interface into two relaxed slabs, with the film still strained.", "shortest_distance_across_A": "The shortest distance between an atom of the substrate and one of the film.", "interface_dipole_eV": "How far joining raises the film's levels against the substrate's, from where a common vacuum level puts them."}, "search": ["the learned potential PET-MAD, with D3's dispersion, relaxed 32 placings of 2 pairs of endings, and has a work of separation of 1.88 J/m² for this one", "SrMoO₄ ends, before relaxing and in one cell of its face, in O₂, SrMo at 1.0 Å, O₂ at 2.0 Å, O₂ at 3.0 Å", "YZn ends, before relaxing and in one cell of its face, in Y, Zn at 1.8 Å"], "other_endings": ["in the same DFT with YZn ending in Zn, Y at 1.8 Å, which ranks 1.23 J/m² behind: electron barrier 0.42 eV, hole barrier 4.76 eV, dipole +0.77 eV and work of separation 0.59 J/m², with a bare work function of 4.21 eV for YZn and Zn–O nearest across (its joined cell's furthest atom, of Zn, moved 0.73 Å; less sure, for charge in r²SCAN's own bands)"], "bonding": "shortest distance across 2.17 Å (Y–O, the film's atom first); contacts within 1.17 times their covalent radii and 0.7 Å of both atoms' shortest: Y–O 13.8 per nm² at 2.17–2.42 Å", "structure": {"cell_A": [[5.392, 5.392, 0.0], [-5.392, 5.392, 0.0], [0.0, 0.0, 48.0]], "symbols": "O O Sr Mo O O O O Sr Mo O O O O Sr Mo O O O O Sr Mo O O O O Sr Mo O O O O Sr Mo O O O O Sr Mo O O O O Sr Mo O O O O Sr Mo O O O O Sr Mo O O O O Sr Mo O O O O Sr Mo O O O O Sr Mo O O O O Sr Mo O O Zn Y Zn Y Zn Y Zn Y Zn Y Zn Y Zn Y Zn Y Zn Y Zn Y Zn Y Zn Y Zn Y Zn Y Zn Y Zn Y Zn Y Zn Y Zn Y Zn Y", "substrate_atoms": 84, "positions_from_the_learned_potential_A": [[0.83, 4.21, 6.81], [-0.84, 6.58, 6.81], [2.69, 2.7, 7.78], [5.39, 5.39, 7.8], [4.1, 4.54, 8.72], [-4.1, 6.24, 8.72], [1.27, 3.49, 9.74], [-1.27, 7.3, 9.74], [2.69, 5.39, 10.7], [-0.0, 8.09, 10.7], [-0.76, 9.35, 11.68], [0.76, 1.44, 11.68], [-1.93, 6.82, 12.71], [1.93, 3.97, 12.71], [5.39, 5.39, 13.69], [2.7, 2.7, 13.69], [1.42, 1.93, 14.67], [-1.42, 8.85, 14.67], [-1.42, 6.15, 15.68], [1.42, 4.63, 15.68], [-0.0, 8.09, 16.66], [2.7, 5.39, 16.66], [-3.46, 6.66, 17.64], [3.46, 4.12, 17.64], [0.76, 4.12, 18.65], [-0.76, 6.66, 18.65], [2.7, 2.7, 19.63], [5.39, 5.39, 19.63], [4.12, 4.63, 20.61], [-4.12, 6.15, 20.61], [1.27, 3.51, 21.58], [-1.21, 7.28, 21.75], [2.7, 5.39, 22.58], [0.0, 8.09, 22.75], [-0.94, 9.22, 23.84], [0.86, 1.5, 23.5], [-1.87, 6.72, 24.66], [1.83, 4.18, 24.67], [0.18, 0.2, 25.42], [-2.45, 8.3, 25.29], [1.54, 2.2, 26.6], [-1.37, 8.99, 26.8], [0.83, 9.61, 6.81], [-0.84, 1.18, 6.81], [2.69, 8.09, 7.78], [-0.0, 5.39, 7.8], [-1.29, 4.54, 8.72], [1.29, 6.24, 8.72], [1.27, 8.88, 9.74], [-1.27, 1.9, 9.74], [-2.7, 5.39, 10.7], [-0.0, 2.7, 10.7], [-0.76, 3.95, 11.68], [0.76, 6.83, 11.68], [3.46, 6.82, 12.71], [-3.46, 3.97, 12.71], [-0.0, 5.39, 13.69], [2.7, 8.09, 13.69], [1.42, 7.33, 14.67], [-1.42, 3.46, 14.67], [3.97, 6.15, 15.68], [-3.97, 4.63, 15.68], [-0.0, 2.7, 16.66], [-2.7, 5.39, 16.66], [1.93, 6.66, 17.64], [-1.93, 4.12, 17.64], [0.76, 9.51, 18.65], [-0.76, 1.27, 18.65], [2.7, 8.09, 19.63], [-0.0, 5.39, 19.63], [-1.27, 4.63, 20.61], [1.27, 6.15, 20.61], [1.21, 8.89, 21.76], [-1.27, 1.88, 21.58], [-2.7, 5.39, 22.56], [0.0, 2.7, 22.5], [-0.86, 3.89, 23.5], [0.94, 6.95, 23.84], [3.57, 6.61, 24.67], [-3.52, 4.06, 24.66], [-0.18, 5.19, 25.42], [2.45, 7.87, 25.3], [1.38, 7.18, 26.8], [-1.53, 3.19, 26.59], [-1.07, 4.85, 41.19], [-2.15, 7.01, 39.45], [-1.07, 4.86, 37.6], [-2.15, 7.01, 35.74], [-1.07, 4.86, 33.89], [-2.13, 7.0, 32.02], [-1.18, 4.84, 30.06], [-2.24, 7.2, 28.11], [2.16, 3.77, 41.19], [1.08, 5.93, 39.45], [2.16, 3.78, 37.6], [1.08, 5.93, 35.74], [2.16, 3.78, 33.89], [1.09, 5.9, 32.1], [2.11, 3.67, 30.19], [1.1, 6.03, 28.63], [3.24, 7.01, 41.19], [-3.23, 3.77, 39.45], [3.24, 7.01, 37.6], [-3.23, 3.78, 35.74], [3.24, 7.01, 33.89], [-3.26, 3.78, 32.01], [3.29, 7.12, 30.19], [-3.15, 3.58, 28.11], [-4.31, 5.93, 41.19], [0.0, 2.69, 39.45], [-4.31, 5.94, 37.6], [0.0, 2.7, 35.74], [-4.31, 5.93, 33.89], [0.0, 2.7, 32.02], [-4.2, 5.95, 30.06], [0.0, 2.69, 28.1], [0.0, 8.09, 41.19], [4.32, 4.85, 39.45], [0.01, 8.09, 37.6], [4.32, 4.86, 35.74], [0.0, 8.09, 33.89], [4.3, 4.88, 32.1], [-0.0, 8.09, 30.27], [4.3, 4.76, 28.63]], "relaxed_positions_A": [[0.83, 4.21, 6.81], [-0.84, 6.58, 6.81], [2.69, 2.7, 7.78], [5.39, 5.39, 7.8], [4.1, 4.54, 8.72], [-4.1, 6.24, 8.72], [1.27, 3.49, 9.74], [-1.27, 7.3, 9.74], [2.69, 5.39, 10.7], [-0.0, 8.09, 10.7], [-0.76, 9.35, 11.68], [0.76, 1.44, 11.68], [-1.93, 6.82, 12.71], [1.93, 3.97, 12.71], [5.39, 5.39, 13.69], [2.7, 2.7, 13.69], [1.42, 1.93, 14.67], [-1.42, 8.85, 14.67], [-1.42, 6.15, 15.68], [1.42, 4.63, 15.68], [0.0, 8.09, 16.66], [2.7, 5.39, 16.66], [-3.46, 6.66, 17.64], [3.46, 4.12, 17.64], [0.76, 4.12, 18.65], [-0.76, 6.66, 18.65], [2.7, 2.7, 19.63], [5.39, 5.39, 19.63], [4.12, 4.63, 20.61], [-4.12, 6.15, 20.61], [1.25, 3.51, 21.53], [-1.24, 7.28, 21.71], [2.7, 5.39, 22.6], [0.0, 8.09, 22.69], [-0.94, 9.21, 23.8], [0.85, 1.49, 23.47], [-1.87, 6.71, 24.69], [1.83, 4.17, 24.58], [0.15, 0.19, 25.41], [-2.43, 8.33, 25.26], [1.57, 2.21, 26.57], [-1.37, 9.03, 26.8], [0.83, 9.61, 6.81], [-0.84, 1.18, 6.81], [2.69, 8.09, 7.78], [-0.0, 5.39, 7.8], [-1.29, 4.54, 8.72], [1.29, 6.24, 8.72], [1.27, 8.88, 9.74], [-1.27, 1.9, 9.74], [-2.7, 5.39, 10.7], [-0.0, 2.7, 10.7], [-0.76, 3.95, 11.68], [0.76, 6.83, 11.68], [3.46, 6.82, 12.71], [-3.46, 3.97, 12.71], [0.0, 5.39, 13.69], [2.7, 8.09, 13.69], [1.42, 7.33, 14.67], [-1.42, 3.46, 14.67], [3.97, 6.15, 15.68], [-3.97, 4.63, 15.68], [0.0, 2.7, 16.66], [-2.7, 5.39, 16.66], [1.93, 6.66, 17.64], [-1.93, 4.12, 17.64], [0.76, 9.51, 18.65], [-0.76, 1.27, 18.65], [2.7, 8.09, 19.63], [0.0, 5.39, 19.63], [-1.27, 4.63, 20.61], [1.27, 6.15, 20.61], [1.24, 8.9, 21.71], [-1.25, 1.88, 21.53], [-2.7, 5.39, 22.6], [0.0, 2.7, 22.49], [-0.85, 3.9, 23.47], [0.94, 6.97, 23.8], [3.56, 6.61, 24.59], [-3.52, 4.07, 24.69], [-0.14, 5.2, 25.41], [2.43, 7.85, 25.26], [1.37, 7.15, 26.8], [-1.57, 3.18, 26.57], [-1.07, 4.85, 41.17], [-2.16, 7.0, 39.43], [-1.07, 4.85, 37.58], [-2.15, 7.01, 35.72], [-1.08, 4.85, 33.87], [-2.12, 6.98, 31.99], [-1.18, 4.8, 30.06], [-2.22, 7.18, 28.1], [2.16, 3.77, 41.17], [1.08, 5.93, 39.43], [2.16, 3.78, 37.58], [1.08, 5.93, 35.72], [2.16, 3.77, 33.87], [1.1, 5.9, 32.09], [2.07, 3.65, 30.17], [1.1, 6.03, 28.63], [3.24, 7.01, 41.17], [-3.23, 3.77, 39.43], [3.24, 7.01, 37.58], [-3.23, 3.77, 35.72], [3.24, 7.01, 33.87], [-3.26, 3.8, 31.98], [3.33, 7.13, 30.17], [-3.17, 3.6, 28.1], [-4.31, 5.93, 41.17], [0.0, 2.69, 39.43], [-4.31, 5.93, 37.58], [0.0, 2.7, 35.72], [-4.31, 5.93, 33.87], [0.0, 2.7, 32.01], [-4.21, 5.98, 30.06], [0.0, 2.7, 28.03], [0.0, 8.08, 41.17], [4.31, 4.85, 39.43], [0.0, 8.09, 37.58], [4.32, 4.85, 35.72], [0.0, 8.09, 33.87], [4.3, 4.88, 32.09], [-0.0, 8.09, 30.28], [4.29, 4.75, 28.63]], "largest_force_eV_per_A": 0.06}, "run_times": ["structure search with the learned potential PET-MAD and D3 (124 atoms): 285 s on 16 vCPUs (AMD EPYC).", "r²SCAN+rVV10 potentials and edges of a bulk crystal in our DFT code (12 atoms): 10 s on 16 vCPUs (Intel Xeon).", "HSE06 band edges of a bulk crystal in our DFT code (12 atoms): 11 s on 16 vCPUs (AMD EPYC).", "r²SCAN+rVV10 relaxation of a slab in our DFT code, 5 runs (40 to 124 atoms): 53 to 329 s each on 16 vCPUs (AMD EPYC).", "r²SCAN+rVV10 single point of a slab in our DFT code, 4 runs (40 to 124 atoms): 45 to 242 s each on 16 vCPUs (AMD EPYC, Intel Xeon).", "r²SCAN+rVV10 single point of a slab in our DFT code (40 atoms): 70 s on 16 vCPUs (AMD EPYC)."]}